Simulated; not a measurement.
{"formula": "Fr2TlYF6", "space_group": "Fm-3m", "property": "electric field gradients and quadrupole couplings", "method": {"name": "r²SCAN", "program": "dft", "known_error": "In our tests on 74 crystals, 83 quadrupole couplings of various elements lay typically 10% from the measured ones, and within 25% four times in five, though small ones can be far off."}, "notes": ["The gradients are for atoms at rest. Vzz is the tensor's principal value of largest size.", "Spin–orbit coupling is left out, which can move the gradients at and beside Tl. In our tests it moved some heavy elements' by next to nothing, and Bi's in Bi₂Se₃ by over half.", "The remaining notes are on the crystal's structure and ground state.", "Nearly all the compounds of Fr from which the hull is built are copies of like elements' compounds, so a missing competing phase is likelier than usual.", "The gap of a halide in r²SCAN is typically 25 to 35% too narrow, by our tests.", "With spin–orbit coupling a gap in r²SCAN is usually too narrow, so it needn't be nearer the real one than the gap without."], "values": {"sites": {"Fr": {"Vzz_1e21_V_per_m2": 0.0}, "Tl": {"Vzz_1e21_V_per_m2": 0.0}, "Y": {"Vzz_1e21_V_per_m2": 0.0}, "F": {"Vzz_1e21_V_per_m2": 0.83, "asymmetry": 0.0, "Vzz_axis": "along ⟨100⟩ (towards a neighbouring Y)"}}}, "structure": {"cell": {"a": 9.698}, "sites": [["Fr", "8c", 0.25, 0.25, 0.25], ["Tl", "4a", 0, 0, 0], ["Y", "4b", 0.5, 0.5, 0.5], ["F", "24e", 0.2765, 0, 0]], "relaxed_in": "r²SCAN", "starting_structure": "a guess, made by putting other elements into another crystal's structure, with its cell estimated from like compounds, by learned potentials and a fit to DFT's volumes"}, "ground_state": {"method": "r²SCAN", "program": "dft", "energy_above_hull_meV_per_atom": 0, "magnetic_order": "none"}, "notes_on_the_results": {"notes": ["Among the atoms of F, Vzz lies along 3 different directions.", "By Löwdin's projections, F's p orbital along the axis of Vzz holds 1.86 electrons, and the two across it 1.91 each on average. These counts move charge from anions to cations, so they compare only between sites with like neighbours, and to about 0.03 electron. In our tests an imbalance of under 0.2 electron followed the gradient poorly."]}, "run_times": {"this_property": ["r²SCAN single point with electric field gradients (10 atoms, 6×6×6 k-mesh): 13 s on 4 vCPUs (Intel Xeon).", "r²SCAN single point (10 atoms, 6×6×6 k-mesh): 18 s on 4 vCPUs (Intel Xeon).", "Together these used 2.1 vCPU-minutes."]}}